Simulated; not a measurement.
{"material": "Fd-3m YPt₂(100) on P-3m1 SbTe(0001)", "family": "metals on semiconductors and insulators", "design": {"substrate": "SbTe", "film": "YPt2", "fit": 1}, "method": "Our DFT code. r²SCAN+rVV10 with PAW at 480 eV and a dipole correction, on two stoichiometric slabs that meet at one interface, in vacuum. A metal's slab is about 12 Å thick, and another's about 18 to 22 Å, or less in the densest crystals. The learned potential PET-MAD, with D3, thins the strained film, relaxes each slab's far face, and searches the placings of a few stored endings. It moves a magnetic metal, and some other magnets, only as a whole, and those thin as a usual metal does. For up to three pairs of endings, DFT then relaxes up to 6 Å on each side of the interface, with the rest of the film rigid, and the same atoms of each slab alone. The values are those of the pair with the highest work of separation less the cost of its two cuts, which is the potential's less what the bare slabs gain in DFT. Band edges are the unstrained bulk crystals' in HSE06, plus spin–orbit shifts from r²SCAN in VASP where an element is as heavy as Cu (in a magnet, only with Se, Br, Te or I). They are lined up by the atoms' potentials in each slab's middle, and followed to the interface along any field there. Where a metal's carriers enter r²SCAN's own bands, they are read just behind the relaxed atoms. The crystals were relaxed once beforehand in VASP's r²SCAN+rVV10, and PET-MAD ranked their faces.", "check_against_measurements": {"summary": "The barriers were compared with published measurements on 249 pairs, whatever face was measured and with a pair's two barriers related by its measured gap, and were 0.45 eV off for electrons and 0.53 for holes (root mean square), with the largest misses on wide gaps. Their differences between two substrates under one metal beat predicting none, though for electrons only narrowly without the gaps of over 5 eV, but those between two metals on one substrate didn't: they were 0.44 eV off against 0.38, though 70% of those measured at 0.2 eV or more had the right sign. The works were compared with those of 62 pairs, mostly from liquid drops on ceramics or glass and then raised by 28% (the median by which the solid metals' calculated surface energies exceed their liquids' measured surface tensions), and were 0.76 J/m² too high on average, most of all on nitrides, SiC and diamond, and their differences were worse than predicting none (1.04 against 0.54 J/m²). The dipole is unchecked. Where two metals' barriers were calculated to differ by 0.65 eV or more, the measured difference was typically a third of that, so a ranking of metals is the calculation's, and may not hold in real contacts. The 25 electron barriers that were calculated at 0.6 eV or less, with 1.5 eV or more for holes, were 0.5 eV too low on average. About a fifth of the library was added after this comparison: most of its magnets, ordered alloys and semimetals, every crystal of over 24 atoms, and those with Pr, Nd or a noble gas. Eleven electron barriers with those metals, seven of them Cr's, were then 0.77 eV off, or 0.43 without Cr on BN, which was 2.2 eV too low. Three more were stopped unfinished.", "properties": {"electron barrier": {"bar": "missed, with an error in a change of substrate of 0.63 eV, against a bar of 0.40 and 1.31 for predicting no change", "least_change_taken_as_resolved": "0.65 eV"}, "hole barrier": {"bar": "missed, with an error in a change of substrate of 0.80 eV, against a bar of 0.40 and 1.71 for predicting no change", "least_change_taken_as_resolved": "0.8 eV"}}, "failed": {"a barrier's change between two metals on one substrate": "an error of 0.44 eV, against a bar of 0.40 and 0.38 for predicting no change", "work of separation": "an error in a change of 1.04 J/m², against a bar of 0.45 and 0.54 for predicting no change"}}, "known_limit": "Against measurements of liquid metals on crystals with a gap, this method's works of separation did worse than predicting no change. They are those of ideal, clean faces, and can be many times the measured ones, above all on diamond, SiC and nitrides.", "no_result": "The band edges of bulk SbTe couldn't be calculated, so no DFT was run on the interface. The electrons did not reach self-consistency.", "run_times": ["r²SCAN+rVV10 potentials and edges of a bulk crystal in our DFT code (12 atoms): 6 s on 16 vCPUs (AMD EPYC).", "HSE06 band edges of a bulk crystal in our DFT code (12 atoms): 38 s on 16 vCPUs (AMD EPYC).", "a step, with no result: 763 s on 16 vCPUs (AMD EPYC).", "structure search with the learned potential PET-MAD and D3 (213 atoms): 426 s on 16 vCPUs (Intel Xeon)."]}